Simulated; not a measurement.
{"material": "Ia-3 Ho₂O₃(110) on Ia-3 Dy₂O₃(110)", "family": "junctions of semiconductors and insulators", "design": {"substrate": "Dy2O3", "film": "Ho2O3", "fit": 1}, "method": "One abrupt interface between two stoichiometric slabs in vacuum, at 0 K, with the film strained to the substrate. Indices are on the axes of each space group's standard setting. Each crystal was relaxed beforehand in r²SCAN+rVV10 in VASP. The learned potential PET-MAD ranked its faces and endings, and with D3 chose the arrangement, and but for magnetic metals and some other magnets set the film's thinning and inner displacements and each slab's far face, which DFT holds as they are. r²SCAN+rVV10 in our DFT code (PAW, 480 eV, dipole correction) relaxed up to 6 Å on each side of the interface, and the same atoms of each slab alone, for up to three pairs of endings. The values are those of the pair with the highest work of separation less the cost of its two cuts, which is the potential's less what the bare slabs gain in DFT. Band edges are those of the unstrained bulk crystals in HSE06, plus any spin–orbit shift from r²SCAN in VASP, lined up by the atoms' potentials in each slab's middle, and followed to the interface along any field there.", "check_against_measurements": {"summary": "The valence offsets were compared with published measurements on 103 pairs, whatever face was measured, and the conduction offsets on 40, many of them derived from measured gaps. They were 0.91 and 0.93 eV off (root mean square). Half of the valence offsets were within 0.38 eV, but 19 missed by over 1 eV, and the worst by 3.9 eV. Sorted afterwards, those with a face that is said to be made neutral by a partly filled plane, or with a warning of a field, did no better than predicting no change, and those with a gap of over 6 eV were about 1.2 eV off. The work and the dipole are unchecked. About a fifth of the library was added after this comparison: most of its magnets, ordered alloys and semimetals, every crystal of over 24 atoms, and those with Pr, Nd or a noble gas.", "properties": {"valence offset": {"bar": "missed, with a mean error in a change of 0.92 eV, against a bar of 0.35 and 1.76 for predicting no change", "least_change_taken_as_resolved": "0.95 eV"}, "conduction offset": {"bar": "missed, with a mean error in a change of 0.70 eV, against a bar of 0.35 and 1.42 for predicting no change", "least_change_taken_as_resolved": "0.95 eV"}}}, "known_limit": "Where our DFT code holds a lanthanide's 4f shell in the core, it uses pslibrary's PAW files with an added f projector. That projector was set by agreement with VASP, so a repeat in VASP isn't wholly independent.", "warnings": ["The 4f electrons of Dy and Ho are held in the core, as for a trivalent atom, by pslibrary's PAW files with an added f projector that was set by agreement with VASP.", "Only those faces of Dy₂O₃ that have small cells were tried, so it may have one of lower energy.", "Only those faces of Ho₂O₃ that have small cells were tried, so it may have one of lower energy.", "Nothing tests how far the two crystals would react in time, or whether this interface could be grown. Other faces, endings or oxygen contents can give very different values."], "substrate": {"formula": "Dy2O3", "space_group": "Ia-3", "lattice_lengths_A": [10.57, 10.57, 10.57], "face": "(110)", "cells_in_the_ending": 1, "outer_planes_before_relaxing": "Dy₃O₃, DyO₃ at 0.4 Å, DyO₃ at 1.9 Å, Dy₃O₂ at 2.2 Å", "on_the_relaxed_bare_face": "each element's outermost atom lies at a depth of 0.0 Å for O and 0.0 Å for Dy", "hse06_gap_eV": 5.49, "r2scan_rvv10_gap_without_spin_orbit_coupling_eV": 4.43, "spin_orbit_coupling_included": true, "bare_ionisation_energy_eV": 5.86, "bare_electron_affinity_eV": 0.37}, "film": {"formula": "Ho2O3", "space_group": "Ia-3", "lattice_lengths_A": [10.5, 10.5, 10.5], "face": "(110)", "cells_in_the_ending": 1, "outer_planes_before_relaxing": "HoO₃, Ho₃O₂ at 0.4 Å, O at 0.6 Å, Ho₃O₃ at 2.1 Å", "on_the_relaxed_bare_face": "each element's outermost atom lies at a depth of 0.0 Å for O and 0.2 Å for Ho", "note": "The lattice lengths are the unstrained crystal's, and the bare levels the strained film's.", "hse06_gap_eV": 5.54, "r2scan_rvv10_gap_without_spin_orbit_coupling_eV": 4.48, "spin_orbit_coupling_included": true, "bare_ionisation_energy_eV": 6.12, "bare_electron_affinity_eV": 0.58}, "fit": "1 cell of Ho₂O₃(110) on 1 of Dy₂O₃(110), with [1-1-1] along [1-1-1], in 79.0 Å² and 200 atoms; the film is strained by +0.7% and +0.7% in the plane and −0.5% along its normal", "values": {"valence_offset_eV": -0.04, "conduction_offset_eV": 0.01, "work_of_separation_J_per_m2": 3.17, "shortest_distance_across_A": 2.23, "interface_dipole_eV": 0.22, "alignment": "between types I and II, as the two conduction edges are nearly level"}, "standard_errors": {"valence_offset_eV": 0.02, "conduction_offset_eV": 0.02, "interface_dipole_eV": 0.18}, "definitions": {"valence_offset_eV": "The film's valence edge less the substrate's.", "conduction_offset_eV": "The film's conduction edge less the substrate's.", "work_of_separation_J_per_m2": "The energy to part the interface into two relaxed slabs, with the film still strained.", "shortest_distance_across_A": "The shortest distance between an atom of the substrate and one of the film.", "interface_dipole_eV": "How far joining raises the film's levels against the substrate's, from where a common vacuum level puts them.", "standard_errors": "Rough allowances for tied endings, a field in a slab, charge in r²SCAN's bands or a semimetal's gap on the k-mesh. They aren't statistical, and leave out the method's own error."}, "search": ["the learned potential PET-MAD, with D3's dispersion, relaxed 128 placings of 4 pairs of endings, and has a work of separation of 3.12 J/m² for this one", "Dy₂O₃ ends, before relaxing and in one cell of its face, in Dy₃O₃, DyO₃ at 0.4 Å, DyO₃ at 1.9 Å, Dy₃O₂ at 2.2 Å", "Ho₂O₃ ends, before relaxing and in one cell of its face, in HoO₃, Ho₃O₂ at 0.4 Å, O at 0.6 Å, Ho₃O₃ at 2.1 Å", "the potential has no spin, and was given Y in place of Dy and Y in place of Ho"], "other_endings": ["in the same DFT with Dy₂O₃ ending in DyO₃, Dy₃O₂ at 0.4 Å, O at 0.6 Å, Dy₃O₃ at 2.1 Å and Ho₂O₃ ending in Ho₃O₃, HoO₃ at 0.4 Å, HoO₃ at 1.9 Å, Ho₃O₂ at 2.2 Å, which ranks 0.00 J/m² behind: valence offset +0.00 eV, conduction offset +0.04 eV, dipole −0.14 eV and work of separation 3.17 J/m², with a bare ionisation energy of 6.06 eV for Dy₂O₃, a bare ionisation energy of 5.92 eV for Ho₂O₃ and Ho–O nearest across (its joined cell's furthest atom, of Ho, moved 0.02 Å)", "in the same DFT with Dy₂O₃ ending in DyO₃, Dy₃O₂ at 0.4 Å, O at 0.6 Å, Dy₃O₃ at 2.1 Å, which ranks 0.28 J/m² behind: valence offset −0.11 eV, conduction offset −0.06 eV, dipole −0.05 eV and work of separation 2.89 J/m², with a bare ionisation energy of 6.06 eV for Dy₂O₃ and Ho–O nearest across (its joined cell's furthest atom, of O, moved 0.29 Å)", "another pair of endings ties with the first, in this ranking or in the potential's alone, so its values could have come first"], "bonding": "shortest distance across 2.23 Å (Ho–O, the film's atom first); contacts within 1.17 times their covalent radii and 0.7 Å of both atoms' shortest: Ho–O 7.6 per nm² at 2.23–2.32 Å, O–Dy 7.6 per nm² at 2.24–2.33 Å", "structure": {"cell_A": [[9.154, 0.0, 0.0], [-3.051, 8.63, 0.0], [0.0, 0.0, 50.4]], "symbols": "O Dy O O Dy Dy O O Dy O Dy O O O Dy Dy O O O Dy O Dy O O Dy Dy O O Dy O Dy O O O Dy Dy O O O Dy O Dy O O Dy Dy O O Dy O Dy O O O Dy Dy O O O Dy O Dy O O Dy Dy O O Dy O Dy O O O Dy Dy O O O Dy O Dy O O Dy Dy O O Dy O Dy O O O Dy Dy O O O Dy Ho O O O Ho Ho O O O Ho O Ho O O Ho Ho O O Ho O Ho O O O Ho Ho O O O Ho O Ho O O Ho Ho O O Ho O Ho O O O Ho Ho O O O Ho O Ho O O Ho Ho O O Ho O Ho O O O Ho Ho O O O Ho O Ho O O Ho Ho O O Ho O Ho O O O Ho Ho O O O Ho O Ho O O Ho Ho O O Ho O", "substrate_atoms": 100, "positions_from_the_learned_potential_A": [[0.85, 4.25, 7.26], [4.31, 0.21, 7.45], [3.82, 2.33, 7.32], [6.64, 5.92, 7.48], [1.54, 2.22, 7.63], [4.6, 6.52, 7.66], [2.44, 6.97, 7.52], [-0.66, 1.95, 7.83], [-1.24, 4.16, 7.81], [2.26, 0.02, 7.87], [1.72, 5.34, 8.97], [5.24, 7.82, 9.21], [5.24, 0.81, 9.27], [4.03, 5.22, 9.25], [4.4, 2.99, 9.36], [-1.71, 7.25, 9.29], [6.59, 3.38, 9.51], [2.08, 3.1, 9.55], [-0.47, 5.39, 9.51], [7.47, 1.25, 9.61], [-0.73, 8.53, 10.92], [4.37, 6.62, 11.04], [2.05, 6.43, 11.0], [-0.46, 2.31, 11.19], [-1.51, 4.32, 11.26], [1.52, 8.63, 11.28], [6.58, 6.33, 11.33], [4.05, 2.21, 11.49], [1.73, 2.02, 11.49], [6.84, 0.07, 11.59], [-1.33, 7.41, 12.89], [6.58, 3.23, 12.96], [4.05, 5.57, 12.97], [-0.47, 5.25, 13.05], [1.72, 5.67, 13.13], [7.82, 1.36, 13.13], [2.05, 3.46, 13.21], [0.85, 7.83, 13.28], [0.85, 0.8, 13.29], [4.38, 3.38, 13.37], [3.9, 8.62, 14.68], [7.43, 4.45, 14.76], [-2.32, 6.71, 14.77], [3.78, 1.84, 14.91], [4.58, 6.47, 15.0], [1.53, 2.16, 15.0], [-0.73, 2.48, 15.09], [2.32, 6.24, 15.23], [1.72, 8.49, 15.24], [5.25, 4.32, 15.32], [7.82, 0.94, 16.63], [2.2, 3.51, 16.7], [-0.85, 5.11, 16.71], [1.0, 0.86, 16.79], [-1.72, 7.27, 16.87], [4.38, 2.96, 16.87], [0.47, 7.7, 16.94], [5.11, 7.37, 17.02], [5.63, 1.09, 17.03], [1.33, 5.53, 17.11], [5.38, 4.23, 18.42], [1.33, 2.3, 18.49], [8.16, 2.11, 18.5], [2.58, 6.61, 18.65], [4.58, 0.0, 18.73], [-1.53, 4.32, 18.73], [3.53, 2.02, 18.82], [-2.05, 6.52, 18.97], [4.77, 6.33, 18.98], [0.73, 4.4, 19.05], [4.77, 3.1, 20.37], [0.48, 7.55, 20.44], [1.0, 1.26, 20.46], [5.63, 0.94, 20.53], [7.83, 1.36, 20.61], [1.72, 5.67, 20.61], [5.11, 7.77, 20.69], [6.96, 3.52, 20.76], [3.91, 5.12, 20.77], [-1.72, 7.69, 20.85], [0.85, 4.31, 22.17], [4.38, 0.14, 22.24], [3.78, 2.39, 22.25], [6.83, 6.15, 22.4], [1.52, 2.16, 22.49], [4.58, 6.47, 22.48], [2.32, 6.79, 22.57], [8.42, 1.92, 22.72], [-1.33, 4.17, 22.73], [2.2, 0.0, 22.8], [1.72, 5.25, 24.12], [5.24, 7.82, 24.2], [5.24, 0.8, 24.21], [4.04, 5.17, 24.28], [4.38, 2.96, 24.36], [-1.72, 7.27, 24.36], [6.58, 3.38, 24.44], [2.05, 3.05, 24.52], [-0.48, 5.39, 24.53], [7.43, 1.22, 24.6], [4.37, 3.51, 43.09], [0.69, 0.64, 43.12], [0.96, 7.81, 43.14], [2.18, 3.5, 43.05], [1.73, 5.71, 42.89], [7.85, 1.37, 42.87], [-0.38, 5.36, 42.74], [4.06, 5.56, 42.8], [6.54, 3.12, 42.92], [-1.2, 7.45, 42.71], [6.86, 0.09, 41.5], [1.71, 2.04, 41.51], [4.07, 2.24, 41.38], [6.59, 6.36, 41.22], [7.6, 4.35, 41.25], [4.6, 0.02, 41.19], [-0.49, 2.31, 41.1], [2.09, 6.46, 40.86], [4.42, 6.62, 40.9], [-0.68, 8.54, 40.85], [7.43, 1.24, 39.48], [-0.49, 5.39, 39.44], [2.04, 3.03, 39.47], [6.57, 3.38, 39.35], [4.37, 2.96, 39.26], [-1.71, 7.27, 39.28], [4.05, 5.16, 39.19], [5.27, 0.8, 39.12], [5.25, 7.84, 39.1], [1.71, 5.23, 39.04], [2.19, 0.01, 37.72], [-1.33, 4.18, 37.64], [8.43, 1.93, 37.64], [2.32, 6.79, 37.5], [1.52, 2.15, 37.4], [4.57, 6.47, 37.4], [6.82, 6.15, 37.31], [3.76, 2.38, 37.17], [4.38, 0.13, 37.17], [0.85, 4.3, 37.08], [-1.73, 7.69, 35.79], [3.9, 5.11, 35.72], [6.95, 3.5, 35.72], [5.1, 7.77, 35.63], [7.82, 1.35, 35.56], [1.72, 5.67, 35.56], [5.63, 0.93, 35.48], [0.99, 1.25, 35.4], [0.47, 7.54, 35.39], [4.77, 3.1, 35.32], [0.72, 4.4, 34.03], [4.77, 6.33, 33.95], [-2.06, 6.5, 33.94], [3.52, 2.01, 33.8], [1.52, 8.63, 33.71], [7.62, 4.31, 33.71], [2.57, 6.61, 33.62], [8.16, 2.12, 33.48], [1.33, 2.3, 33.47], [5.38, 4.22, 33.39], [1.33, 5.53, 32.1], [5.63, 1.08, 32.03], [5.11, 7.38, 32.02], [0.47, 7.7, 31.94], [-1.73, 7.27, 31.86], [4.37, 2.95, 31.86], [0.99, 0.85, 31.79], [-0.85, 5.12, 31.7], [2.19, 3.51, 31.7], [7.82, 0.94, 31.63], [5.24, 4.32, 30.3], [1.72, 8.49, 30.22], [2.32, 6.24, 30.21], [-0.73, 2.47, 30.07], [4.57, 6.47, 29.98], [1.52, 2.15, 29.99], [3.77, 1.83, 29.9], [-2.33, 6.71, 29.75], [7.43, 4.45, 29.75], [3.9, 8.62, 29.67], [4.38, 3.37, 28.35], [0.86, 0.81, 28.28], [0.85, 7.83, 28.26], [2.05, 3.46, 28.19], [1.72, 5.67, 28.11], [7.82, 1.35, 28.11], [-0.48, 5.25, 28.03], [4.05, 5.58, 27.96], [6.58, 3.23, 27.95], [-1.33, 7.41, 27.87], [6.83, 0.08, 26.55], [1.72, 2.02, 26.48], [4.05, 2.2, 26.47], [6.58, 6.33, 26.32], [7.63, 4.31, 26.24], [1.53, 8.63, 26.24], [-0.48, 2.3, 26.15], [2.06, 6.42, 26.0], [4.38, 6.61, 25.99], [-0.73, 8.54, 25.92]], "relaxed_positions_A": [[0.85, 4.25, 7.26], [4.31, 0.21, 7.45], [3.82, 2.33, 7.32], [6.64, 5.92, 7.48], [1.54, 2.22, 7.63], [4.6, 6.52, 7.66], [2.44, 6.97, 7.52], [-0.66, 1.95, 7.83], [-1.24, 4.16, 7.81], [2.26, 0.02, 7.87], [1.72, 5.34, 8.97], [5.24, 7.82, 9.21], [5.24, 0.81, 9.27], [4.03, 5.22, 9.25], [4.4, 2.99, 9.36], [-1.71, 7.25, 9.29], [6.59, 3.38, 9.51], [2.08, 3.1, 9.55], [-0.47, 5.39, 9.51], [7.47, 1.25, 9.61], [-0.73, 8.53, 10.92], [4.37, 6.62, 11.04], [2.05, 6.43, 11.0], [-0.46, 2.31, 11.19], [-1.51, 4.32, 11.26], [1.52, 8.63, 11.28], [6.58, 6.33, 11.33], [4.05, 2.21, 11.49], [1.73, 2.02, 11.49], [6.84, 0.07, 11.59], [-1.33, 7.41, 12.89], [6.58, 3.23, 12.96], [4.05, 5.57, 12.97], [-0.47, 5.25, 13.05], [1.72, 5.67, 13.13], [7.82, 1.36, 13.13], [2.05, 3.46, 13.21], [0.85, 7.83, 13.28], [0.85, 0.8, 13.29], [4.38, 3.38, 13.37], [3.9, 8.62, 14.68], [7.43, 4.45, 14.76], [-2.32, 6.71, 14.77], [3.78, 1.84, 14.91], [4.58, 6.47, 15.0], [1.53, 2.16, 15.0], [-0.73, 2.48, 15.09], [2.32, 6.24, 15.23], [1.72, 8.49, 15.24], [5.25, 4.32, 15.32], [7.82, 0.94, 16.63], [2.2, 3.51, 16.7], [-0.85, 5.11, 16.71], [1.0, 0.86, 16.79], [-1.72, 7.27, 16.87], [4.38, 2.96, 16.87], [0.47, 7.7, 16.94], [5.11, 7.37, 17.02], [5.63, 1.09, 17.03], [1.33, 5.53, 17.11], [5.38, 4.23, 18.42], [1.33, 2.3, 18.49], [8.16, 2.11, 18.5], [2.58, 6.61, 18.65], [4.58, 0.0, 18.73], [-1.53, 4.32, 18.73], [3.53, 2.02, 18.82], [-2.05, 6.52, 18.97], [4.77, 6.33, 18.98], [0.73, 4.4, 19.05], [4.77, 3.1, 20.36], [0.48, 7.55, 20.44], [1.0, 1.26, 20.45], [5.63, 0.93, 20.53], [7.83, 1.36, 20.61], [1.72, 5.67, 20.61], [5.11, 7.77, 20.68], [6.96, 3.52, 20.76], [3.9, 5.12, 20.77], [-1.72, 7.69, 20.85], [0.85, 4.31, 22.16], [4.38, 0.14, 22.23], [3.78, 2.39, 22.25], [6.83, 6.15, 22.39], [1.53, 2.16, 22.48], [4.58, 6.47, 22.48], [2.32, 6.79, 22.56], [8.42, 1.92, 22.7], [-1.33, 4.17, 22.72], [2.2, 0.0, 22.79], [1.72, 5.25, 24.11], [5.25, 7.82, 24.18], [5.25, 0.8, 24.19], [4.05, 5.18, 24.28], [4.38, 2.96, 24.35], [-1.72, 7.27, 24.34], [6.58, 3.38, 24.43], [2.05, 3.05, 24.5], [-0.48, 5.4, 24.51], [7.43, 1.22, 24.59], [4.38, 3.52, 42.96], [0.69, 0.64, 43.0], [0.96, 7.82, 43.01], [2.19, 3.5, 42.93], [1.73, 5.71, 42.77], [7.86, 1.38, 42.75], [-0.38, 5.36, 42.61], [4.06, 5.57, 42.68], [6.54, 3.12, 42.8], [-1.19, 7.45, 42.59], [6.86, 0.1, 41.38], [1.72, 2.04, 41.39], [4.07, 2.24, 41.25], [6.6, 6.37, 41.1], [7.6, 4.36, 41.13], [4.61, 0.02, 41.07], [-0.49, 2.31, 40.97], [2.09, 6.46, 40.74], [4.42, 6.62, 40.78], [-0.68, 8.54, 40.73], [7.44, 1.24, 39.36], [-0.48, 5.39, 39.31], [2.04, 3.03, 39.34], [6.58, 3.38, 39.23], [4.38, 2.96, 39.14], [-1.7, 7.27, 39.15], [4.06, 5.16, 39.07], [5.27, 0.81, 38.99], [5.26, 7.85, 38.97], [1.71, 5.24, 38.92], [2.19, 0.01, 37.6], [-1.32, 4.18, 37.52], [8.44, 1.93, 37.51], [2.33, 6.79, 37.37], [1.53, 2.16, 37.28], [4.58, 6.47, 37.28], [6.83, 6.15, 37.19], [3.77, 2.39, 37.05], [4.38, 0.14, 37.04], [0.86, 4.31, 36.96], [-1.72, 7.69, 35.67], [3.9, 5.11, 35.6], [6.95, 3.51, 35.59], [5.1, 7.78, 35.51], [7.82, 1.36, 35.43], [1.72, 5.68, 35.43], [5.63, 0.93, 35.36], [0.99, 1.25, 35.27], [0.47, 7.54, 35.27], [4.77, 3.1, 35.2], [0.72, 4.4, 33.9], [4.77, 6.33, 33.82], [-2.06, 6.5, 33.82], [3.52, 2.01, 33.68], [1.53, 8.63, 33.59], [7.63, 4.31, 33.59], [2.58, 6.62, 33.5], [8.16, 2.13, 33.35], [1.33, 2.3, 33.35], [5.38, 4.23, 33.27], [1.33, 5.53, 31.98], [5.63, 1.09, 31.9], [5.11, 7.38, 31.9], [0.47, 7.7, 31.81], [-1.72, 7.28, 31.74], [4.38, 2.95, 31.74], [1.0, 0.85, 31.67], [-0.85, 5.12, 31.58], [2.2, 3.52, 31.57], [7.82, 0.94, 31.5], [5.24, 4.33, 30.21], [1.73, 8.49, 30.13], [2.34, 6.25, 30.13], [-0.73, 2.48, 29.99], [4.58, 6.48, 29.89], [1.53, 2.16, 29.9], [3.78, 1.84, 29.81], [-2.33, 6.7, 29.66], [7.42, 4.45, 29.66], [3.91, 8.62, 29.58], [4.37, 3.38, 28.29], [0.85, 0.8, 28.21], [0.85, 7.82, 28.21], [2.06, 3.46, 28.12], [1.72, 5.67, 28.05], [7.83, 1.37, 28.05], [-0.47, 5.25, 27.98], [4.04, 5.57, 27.89], [6.57, 3.23, 27.88], [-1.32, 7.41, 27.81], [6.83, 0.09, 26.52], [1.73, 2.01, 26.44], [4.04, 2.19, 26.44], [6.57, 6.33, 26.3], [7.63, 4.32, 26.2], [1.53, 8.63, 26.21], [-0.47, 2.31, 26.12], [2.06, 6.44, 25.97], [4.38, 6.62, 25.96], [-0.72, 8.55, 25.89]], "largest_force_eV_per_A": 0.015}, "run_times": ["structure search with the learned potential PET-MAD and D3 (200 atoms): 879 s on 16 vCPUs (AMD EPYC).", "r²SCAN+rVV10 potentials and edges of a bulk crystal in our DFT code, 2 runs (40 atoms): 9 to 13 s each on 16 vCPUs (AMD EPYC, Intel Xeon).", "HSE06 band edges of a bulk crystal in our DFT code, 2 runs (40 atoms): 116 to 229 s each on 60 vCPUs (AMD EPYC, Intel Xeon).", "r²SCAN+rVV10 relaxation of a slab in our DFT code, 7 runs (100 to 200 atoms): 61 to 653 s each on 16 vCPUs (AMD EPYC, Intel Xeon).", "r²SCAN+rVV10 single point of a slab in our DFT code, 3 runs (200 atoms): 234 to 304 s each on 60 vCPUs (AMD EPYC).", "r²SCAN+rVV10 single point of a slab in our DFT code, 4 runs (100 atoms): 78 to 216 s each on 16 vCPUs (AMD EPYC, Intel Xeon)."]}